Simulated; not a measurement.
{"formula": "Fe15Ni", "space_group": "Pm-3m", "property": "magnetic ground state among collinear orders", "method": {"name": "r²SCAN", "program": "dft", "known_error": "On metals of V to Ni other than oxides and halides in our tests, it told rightly whether a magnet has a net moment or is an antiferromagnet in 82 of 96, made strong magnets' net moments 14% too large on average, and gave moments to 13 of 22 that have no magnetic order. Its competing phases and elements may have used one too. Put on one zero, their energies agreed within 0.13 meV per atom in nine of ten, but about one magnetic run in fifty ended in another state."}, "notes": ["The moments are spins alone, and a site's is that within a sphere whose radius is about 0.4 of its atom's shortest bond.", "A label such as Fe1 counts that element's sites, in the structure's order.", "Moments that are too large can reverse the polarisation's sign, as they do in iron.", "In our tests r²SCAN made most magnetic metals' net moments too large, a few by over half. A weak moment can be several times too large, and even a large one may not be real."], "caution": "Some of these results are doubtful; see the notes after them.", "structure": {"cell": {"a": 5.709}, "sites": [["Fe", "1a", 0, 0, 0], ["Fe", "3c", 0, 0.5, 0.5], ["Fe", "3d", 0.5, 0, 0], ["Fe", "8g", 0.2505, 0.2505, 0.2505], ["Ni", "1b", 0.5, 0.5, 0.5]], "relaxed_in": "r²SCAN", "starting_structure": "a guess, made by putting other elements into another crystal's structure, and relaxing or resizing it with learned potentials"}, "values": {"magnetic_order": "ferromagnetic", "kind_of_order_is_decided_in_this_method": true, "net_moment_μB_per_formula_unit": 40.43, "magnetisation_T": 2.53, "site_moments_μB": {"Fe1": 2.78, "Fe2": 2.67, "Fe3": 2.77, "Fe4": 2.82, "Ni": 1.04}, "spin_polarisation_at_fermi_level_percent": -60, "list_of_orders": [{"order": "parallel spins", "energy_meV_per_magnetic_atom": 0}, {"order": "parallel spins on Fe2, Fe3, Fe4 and Ni with Fe1 opposed", "energy_meV_per_magnetic_atom": 86}, {"order": "spins opposed in 1/4 of the Fe4–Ni pairs at 2.47 Å, 1/4 of the Fe2–Fe4 pairs at 2.47 Å, 1/4 of the Fe3–Fe4 pairs at 2.47 Å and 1/4 of the Fe1–Fe4 pairs at 2.48 Å (0.6 μB on Ni)", "energy_meV_per_magnetic_atom": 176}]}, "ground_state": {"method": "r²SCAN", "program": "dft", "energy_above_hull_meV_per_atom": 0}, "notes_on_the_results": {"notes": ["By their coarse meshes of k-points, the list's energies can be several meV off.", "The polarisation is averaged over about 0.1 eV, and is negative since it favours the minority spin.", "This is the lowest state found from 19 collinear starts. The list's distances and energies, per Fe or Ni atom, are from rougher runs with fewer k-points, on the structure relaxed from parallel spins. With the two compared states relaxed and with the full k-points, the best other state lies 163 meV per Fe or Ni atom higher. The list leaves out further states, from +272 up."]}}